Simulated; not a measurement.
{"formula": "KAlBr4", "space_group": "Pnna", "property": "phonon spectrum", "method": {"name": "harmonic phonons by finite displacements in r²SCAN+rVV10", "program": "The DFT code for the forces and phonopy 4.13 for the interpolation, with our own scripts for the force constants and sums", "known_error": "In our tests of r²SCAN on insulators without moments, the highest optical frequency at Γ, without any longitudinal shift, was typically 1.3% from the measured one (91 crystals) and the entropy at 298 K 1.2% (62), with nine in ten within about 6 and 4%, but one soft polar mode was 30% too low."}, "notes": ["The force constants are from frozen waves at 8 distinct wavevectors, on a superlattice that is at least 15 Å across.", "The LO–TO splitting is from Born charges and ε∞ found by perturbation theory with r²SCAN.", "The optical frequencies at Γ are without the shift of the longitudinal modes.", "The sums over the modes are given whether or not the crystal survives to each temperature, and leave out anharmonicity and thermal expansion.", "An instability between the calculated wavevectors could be missed, as could a weak one to a uniform strain.", "The Debye temperature is that of a Debye spectrum with the same mean frequency, and can lie far from the usual one, which rests on the sound waves.", "The dispersion's lines are in the reciprocal axes of the conventional cell, and run from Γ up to the wave that doubles the primitive cell. A point with * is interpolated, which is least sure for the lowest branches, and can make a real mode imaginary. At ζ = 0 the longitudinal modes have their shift for that direction.", "Wavevectors q are in the reciprocal axes of the conventional cell.", "The remaining notes are on the crystal's structure and ground state.", "The gap of a halide in r²SCAN+rVV10 is typically 25 to 35% too narrow, by our tests."], "structure": {"cell": {"a": 7.622, "b": 10.12, "c": 10.104}, "sites": [["K", "4d", 0.1751, 0.25, 0.25], ["Al", "4c", 0.25, 0, 0.681], ["Br", "8e", 0.0112, 0.0458, 0.8156], ["Br", "8e", 0.1674, 0.6782, 0.9476]], "relaxed_in": "r²SCAN+rVV10", "starting_structure": "a guess, made by putting other elements into another crystal's structure, and relaxing or resizing it with learned potentials"}, "values": {"has_imaginary_modes": false, "highest_frequency_cm-1": 431, "optical_frequencies_at_gamma_cm-1": [16, 29, 32, 34, 38, 38, 40, 40, 47, 47, 48, 50, 51, 54, 54, 55, 55, 56, 58, 61, 69, 73, 73, 75, 76, 77, 78, 82, 85, 93, 94, 96, 97, 103, 103, 103, 104, 104, 104, 108, 112, 114, 116, 117, 118, 123, 124, 124, 126, 126, 129, 130, 131, 207, 208, 209, 209, 374, 375, 378, 384, 391, 391, 395, 406, 411, 416, 419, 420], "highest_longitudinal_frequency_at_gamma_cm-1": 431, "frequencies_at_zone_boundary_cm-1": {"q = (0, 0, 1/2)": [13, 13, 20, 20, 32, 32, 39, 39, 40, 40, 43, 43, 45, 45, 51, 51, 52, 52, 55, 55, 58, 58, 58, 58, 73, 73, 77, 77, 79, 79, 87, 87, 93, 93, 97, 97, 97, 97, 104, 104, 108, 108, 109, 109, 117, 117, 120, 120, 125, 125, 126, 126, 127, 127, 132, 132, 208, 208, 209, 209, 370, 370, 387, 387, 391, 391, 408, 408, 417, 417, 418, 418], "q = (0, 1/2, 0)": [17, 17, 26, 26, 34, 34, 36, 36, 40, 40, 40, 40, 42, 42, 44, 44, 51, 51, 57, 57, 57, 57, 63, 63, 76, 76, 76, 76, 82, 82, 83, 83, 90, 90, 95, 95, 103, 103, 104, 104, 110, 110, 111, 111, 116, 116, 118, 118, 123, 123, 124, 124, 131, 131, 132, 132, 208, 208, 209, 209, 376, 376, 382, 382, 393, 393, 400, 400, 413, 413, 428, 428], "q = (1/2, 0, 0)": [22, 22, 30, 30, 37, 37, 40, 40, 44, 44, 45, 45, 47, 47, 50, 50, 50, 50, 52, 52, 56, 56, 62, 62, 67, 67, 75, 75, 78, 78, 88, 88, 96, 96, 99, 99, 104, 104, 104, 104, 111, 111, 112, 112, 114, 114, 114, 114, 117, 117, 124, 124, 129, 129, 136, 136, 208, 208, 208, 208, 380, 380, 384, 384, 395, 395, 399, 399, 409, 409, 426, 426], "q = (1/2, 0, 1/2)": [22, 22, 31, 31, 37, 37, 37, 37, 43, 43, 44, 44, 46, 46, 49, 49, 49, 49, 54, 54, 58, 58, 59, 59, 68, 68, 73, 73, 82, 82, 87, 87, 97, 97, 99, 99, 103, 103, 106, 106, 109, 109, 113, 113, 114, 114, 115, 115, 117, 117, 122, 122, 132, 132, 133, 133, 208, 208, 208, 208, 379, 379, 385, 385, 388, 388, 402, 402, 409, 409, 425, 425], "q = (1/2, 1/2, 1/2)": [28, 28, 30, 30, 33, 33, 34, 34, 41, 41, 42, 42, 46, 46, 49, 49, 53, 53, 57, 57, 60, 60, 62, 62, 70, 70, 71, 71, 79, 79, 88, 88, 97, 97, 98, 98, 101, 101, 103, 103, 108, 108, 115, 115, 115, 115, 116, 116, 121, 121, 122, 122, 127, 127, 133, 133, 207, 207, 209, 209, 381, 381, 383, 383, 390, 390, 403, 403, 411, 411, 422, 422], "q = (0, 1/2, 1/2)": [28, 28, 29, 29, 31, 31, 34, 34, 38, 38, 41, 41, 44, 44, 45, 45, 51, 51, 55, 55, 57, 57, 60, 60, 74, 74, 78, 78, 82, 82, 83, 83, 91, 91, 93, 93, 102, 102, 104, 104, 109, 109, 112, 112, 116, 116, 116, 116, 123, 123, 124, 124, 132, 132, 133, 133, 208, 208, 209, 209, 373, 373, 384, 384, 399, 399, 400, 400, 410, 410, 426, 426], "q = (1/2, 1/2, 0)": [29, 29, 29, 29, 33, 33, 33, 33, 39, 39, 39, 39, 50, 50, 50, 50, 56, 56, 56, 56, 61, 61, 61, 61, 70, 70, 70, 70, 83, 83, 83, 83, 99, 99, 99, 99, 101, 101, 101, 101, 111, 111, 111, 111, 116, 116, 116, 116, 120, 120, 120, 120, 131, 131, 131, 131, 208, 208, 208, 208, 384, 384, 384, 384, 393, 393, 393, 393, 419, 419, 419, 419]}, "dispersion_cm-1": {"(ζ, 0, 0)": {"ζ = 0": [0, 0, 0, 16, 29, 32, 33, 38, 38, 40, 41, 47, 47, 48, 50, 51, 54, 54, 55, 55, 56, 58, 61, 69, 73, 73, 75, 76, 77, 78, 82, 85, 93, 94, 96, 97, 103, 103, 103, 104, 104, 105, 108, 112, 114, 116, 119, 121, 123, 125, 126, 126, 129, 130, 131, 139, 207, 208, 209, 209, 374, 375, 378, 391, 391, 395, 403, 406, 411, 416, 419, 431], "ζ = 1/4*": [13, 17, 22, 30, 33, 35, 35, 39, 39, 42, 44, 45, 46, 48, 49, 50, 50, 52, 53, 54, 56, 58, 60, 65, 68, 72, 75, 78, 78, 78, 85, 91, 92, 92, 95, 100, 101, 104, 104, 106, 106, 108, 109, 110, 115, 116, 116, 120, 120, 121, 123, 125, 129, 130, 133, 138, 207, 208, 209, 209, 377, 377, 381, 388, 391, 395, 401, 407, 409, 410, 422, 429], "ζ = 1/2": [22, 22, 30, 30, 37, 37, 40, 40, 44, 44, 45, 45, 47, 47, 50, 50, 50, 50, 52, 52, 56, 56, 62, 62, 67, 67, 75, 75, 78, 78, 88, 88, 96, 96, 99, 99, 104, 104, 104, 104, 111, 111, 112, 112, 114, 114, 114, 114, 117, 117, 124, 124, 129, 129, 136, 136, 208, 208, 208, 208, 380, 380, 384, 384, 395, 395, 399, 399, 409, 409, 426, 426]}, "(0, ζ, 0)": {"ζ = 0": [0, 0, 0, 16, 29, 32, 34, 38, 38, 40, 40, 47, 47, 48, 50, 51, 54, 55, 55, 55, 56, 58, 61, 69, 73, 73, 75, 76, 77, 78, 82, 85, 93, 94, 96, 97, 103, 103, 104, 104, 104, 108, 112, 114, 116, 117, 118, 119, 123, 124, 125, 126, 126, 130, 131, 133, 207, 208, 209, 209, 375, 378, 381, 384, 391, 391, 395, 406, 416, 419, 420, 430], "ζ = 1/4*": [8, 14, 20, 23, 26, 33, 35, 38, 39, 39, 39, 45, 46, 46, 48, 49, 52, 53, 54, 54, 59, 59, 60, 66, 74, 75, 77, 77, 78, 79, 83, 87, 88, 94, 94, 98, 102, 102, 104, 105, 107, 107, 114, 115, 115, 117, 118, 119, 120, 123, 125, 125, 128, 131, 131, 132, 207, 209, 209, 209, 375, 378, 381, 383, 392, 393, 394, 408, 409, 417, 424, 429], "ζ = 1/2": [17, 17, 26, 26, 34, 34, 36, 36, 40, 40, 40, 40, 42, 42, 44, 44, 51, 51, 57, 57, 57, 57, 63, 63, 76, 76, 76, 76, 82, 82, 83, 83, 90, 90, 95, 95, 103, 103, 104, 104, 110, 110, 111, 111, 116, 116, 118, 118, 123, 123, 124, 124, 131, 131, 132, 132, 208, 208, 209, 209, 376, 376, 382, 382, 393, 393, 400, 400, 413, 413, 428, 428]}, "(0, 0, ζ)": {"ζ = 0": [0, 0, 0, 16, 29, 32, 33, 38, 38, 40, 40, 47, 47, 48, 50, 51, 54, 54, 55, 55, 56, 59, 61, 69, 73, 73, 76, 77, 78, 78, 82, 85, 93, 94, 96, 97, 103, 103, 103, 104, 104, 104, 108, 112, 114, 116, 117, 121, 124, 125, 126, 126, 129, 130, 131, 131, 207, 208, 209, 209, 374, 375, 378, 384, 391, 391, 406, 411, 416, 419, 420, 420], "ζ = 1/4*": [8, 10, 16, 22, 27, 31, 34, 37, 40, 41, 41, 46, 47, 49, 49, 50, 51, 53, 53, 55, 57, 59, 60, 65, 73, 74, 76, 76, 78, 81, 82, 88, 92, 94, 95, 98, 99, 101, 103, 104, 105, 105, 109, 111, 115, 118, 118, 121, 124, 125, 126, 126, 128, 129, 130, 132, 208, 209, 209, 209, 371, 372, 382, 386, 391, 391, 406, 411, 416, 418, 419, 420], "ζ = 1/2": [13, 13, 20, 20, 32, 32, 39, 39, 40, 40, 43, 43, 45, 45, 51, 51, 52, 52, 55, 55, 58, 58, 58, 58, 73, 73, 77, 77, 79, 79, 87, 87, 93, 93, 97, 97, 97, 97, 104, 104, 108, 108, 109, 109, 117, 117, 120, 120, 125, 125, 126, 126, 127, 127, 132, 132, 208, 208, 209, 209, 370, 370, 387, 387, 391, 391, 408, 408, 417, 417, 418, 418]}}, "density_of_states": {"bin_width_cm-1": 25, "percent_of_modes": [3, 19, 16, 13, 21, 6, 0, 0, 6, 0, 0, 0, 0, 0, 1, 8, 6, 1]}, "mean_frequency_cm-1": 139, "mean_frequency_by_element_cm-1": {"K": 101, "Al": 343, "Br": 97}, "debye_temperature_of_the_mean_frequency_K": 266, "widest_gap_cm-1": 161, "branch_groups": [{"branches": 56, "range_cm-1": [0, 139], "kinetic_energy_percent": {"Br": 75, "K": 21}}, {"branches": 4, "range_cm-1": [207, 209], "kinetic_energy_percent": {"Br": 100}}, {"branches": 12, "range_cm-1": [370, 431], "kinetic_energy_percent": {"Al": 83, "Br": 17}}], "zero_point_energy_meV_per_atom": 25.8, "vibrational_free_energy_meV_per_atom": {"50 K": 24, "100 K": 16, "200 K": -14, "298 K": -55, "600 K": -222, "1000 K": -504}, "vibrational_entropy_J_per_K_mol_atoms": {"50 K": 10.0, "100 K": 21.0, "200 K": 35.1, "298 K": 44.2, "600 K": 61.1, "1000 K": 73.7}, "isochoric_heat_capacity_J_per_K_mol_atoms": {"50 K": 12.9, "100 K": 18.4, "200 K": 22.1, "298 K": 23.5, "600 K": 24.5, "1000 K": 24.8}, "isochoric_specific_heat_at_298_K_J_per_g_K": 0.365, "mean_on_site_force_constant_N_per_m": {"K": 26, "Al": 211, "Br": 75}, "rms_displacement_along_one_axis_at_298_K_Å": {"K": 0.189, "Al": 0.16, "Br": 0.191}, "rms_displacement_along_one_axis_at_0_K_Å": {"K": 0.071, "Al": 0.057, "Br": 0.059}, "rms_displacement_by_axis_at_298_K_Å": {"K": {"a": 0.17, "b": 0.198, "c": 0.198}, "Al": {"a": 0.144, "b": 0.175, "c": 0.16}, "Br": {"a": 0.178, "b": 0.204, "c": 0.191}}}, "ground_state": {"method": "r²SCAN+rVV10", "program": "dft", "energy_above_hull_meV_per_atom": 0, "magnetic_order": "none"}, "notes_on_the_results": {"notes": ["The zone's boundary is listed only where a wave doubles the cell. The softest mode there has 84% of its kinetic energy on Br, and moves the atoms mostly along b. Br moves furthest."]}, "run_times": {"this_property": ["r²SCAN+rVV10 single point (24 atoms, 16 k-points): 46 s on 4 vCPUs (Intel Xeon).", "r²SCAN+rVV10 single point, 87 runs: from 7 s (24 atoms, 16 k-points) to 54 s (48 atoms, 8 k-points) on 16 vCPUs, summing to 35 min.", "r²SCAN DFPT permittivity and Born charges with their ground state (24 atoms, 3×3×3 k-mesh, further k-points of its own for the field's response): 20 s on 16 vCPUs (Intel Xeon).", "phonopy, phonon spectrum and thermal properties from given force constants (24 atoms): 3 s on 4 vCPUs (AMD EPYC).", "phonopy, phonon density of states from given force constants (24 atoms): 2 s on 4 vCPUs (AMD EPYC).", "phonopy, phonon dispersion from given force constants (24 atoms): 2 s on 4 vCPUs (AMD EPYC).", "Together these used 9.4 vCPU-hours."]}}